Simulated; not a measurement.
{"formula": "Nb11Ru", "space_group": "Immm", "property": "orbital make-up of the electronic states", "method": {"name": "r²SCAN, with Löwdin's projections of the states", "program": "our DFT code", "known_error": "In our tests on 61 crystals, our DFT code and VASP agreed within 0.05 eV on a centre and 1 point on a share nine times in ten, but another choice of orbitals often changes a share by 10 to 60% of itself, and typically moves a centre by 0.1 eV, or by 0.3 for an early metal's d and 0.7 for a metal's p."}, "notes": ["Our DFT code projects the states on free atoms' orbitals, made orthogonal by Löwdin's method, and our own script averages over energy, so counts and shares are approximate.", "A shell's centre is the mean energy of the middle 80% of its filled states, over all its element's atoms, and its marks are the means around their 10% and 90% points. Its count includes its share of the bonds, so a formally empty shell has one too.", "Energies are from the Fermi level, and states are counted down to −12 eV, or −17 for Nb 4d. A shell may have gaps between its marks, so its centre is a mean and needn't be a level. Weight in a distant band can pull a mark far out, and the centre too.", "Densities of states are of both spins, and are converged to about 5%, except beside narrow peaks and in dips. Those at the Fermi level are averaged over about 0.1 eV, so beside a steep edge they take in its tail.", "The rest of the states lies in shells that aren't named, such as most elements' outer s, or in no orbital, as between the atoms. Most metals' empty p shells aren't projected on, so their neighbours' counts and shares take in part of that weight."], "values": {"filled_shells": {"Nb 4d": {"electrons_per_atom": 4.2, "centre_eV": -1.76, "lower_mark_eV": -3.5, "upper_mark_eV": -0.3}, "Ru 4d": {"electrons_per_atom": 7.2, "centre_eV": -2.67, "lower_mark_eV": -3.8, "upper_mark_eV": -1.0}}, "states_at_the_fermi_level_per_eV_per_atom": 1.05, "mean_states_per_eV_per_atom_in_ranges_from_the_fermi_level": {"−1.5 to 0 eV": 1.34, "−0.3 to 0 eV": 1.32, "0 to 0.3 eV": 0.86, "0 to 1.5 eV": 0.65}, "shares_at_the_fermi_level_percent": {"Nb 4d": 83, "Ru 4d": 3, "the rest": 14}, "states_at_the_fermi_level_per_eV_per_atom_of_its_element": {"Nb 4d": 0.95, "Ru 4d": 0.4}}, "structure": {"cell": {"a": 4.67, "b": 6.567, "c": 13.733}, "sites": [["Nb", "2a", 0, 0, 0], ["Nb", "4h", 0, 0.2441, 0.5], ["Nb", "4i", 0, 0, 0.3333], ["Nb", "4j", 0.5, 0, 0.165], ["Nb", "8l", 0, 0.2535, 0.1636], ["Ru", "2d", 0.5, 0, 0.5]], "relaxed_in": "r²SCAN", "starting_structure": "a guess, made by putting other elements into another crystal's structure, and relaxing or resizing it with learned potentials"}, "ground_state": {"method": "r²SCAN", "program": "our DFT code", "energy_above_hull_meV_per_atom": 6, "magnetic_order": "none"}, "notes_on_the_results": {"notes": ["Within 1.5 eV of the Fermi level the density of states, per eV and atom and averaged over about 0.1 eV, is highest (1.59) at −0.40 eV. Within 1.5 eV of the Fermi level it is lowest (0.46) at +0.80 eV."]}, "run_times": {"this_property": ["Our DFT code, r²SCAN single point with density of states (12 atoms, 8×8×8 k-mesh, 15×15×15 k-mesh for the density of states): 62 s on 16 vCPUs (AMD EPYC)."]}}